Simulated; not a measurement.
{"material": "Fm-3m Pt(100) on I4₁/a BaWO₄(001)", "family": "metals on semiconductors and insulators", "design": {"substrate": "BaWO4", "film": "Pt", "fit": 1}, "method": "One abrupt interface between two stoichiometric slabs in vacuum, at 0 K, with the film strained to the substrate. Indices are on the axes of each space group's standard setting. Each crystal was relaxed beforehand in r²SCAN+rVV10 in VASP. The learned potential PET-MAD ranked its faces and endings, and with D3 chose the arrangement, and but for magnetic metals and some other magnets set the film's thinning and inner displacements and each slab's far face, which DFT holds as they are. r²SCAN+rVV10 in our DFT code (PAW, 480 eV, dipole correction) relaxed up to 6 Å on each side of the interface, and the same atoms of each slab alone, for up to three pairs of endings. The values are those of the pair with the highest work of separation less the cost of its two cuts, which is the potential's less what the bare slabs gain in DFT. Band edges are those of the unstrained bulk crystals in HSE06, plus any spin–orbit shift from r²SCAN in VASP, lined up by the atoms' potentials in each slab's middle, and followed to the interface along any field there.", "check_against_measurements": {"summary": "The barriers were compared with published measurements on 249 pairs, whatever face was measured and with a pair's two barriers related by its measured gap, and were 0.45 eV off for electrons and 0.53 for holes (root mean square), with the largest misses on wide gaps. Their differences between two substrates under one metal beat predicting none, though for electrons only narrowly without the gaps of over 5 eV, but those between two metals on one substrate didn't: they were 0.44 eV off against 0.38, though 70% of those measured at 0.2 eV or more had the right sign. The works were compared with those of 62 pairs, mostly from liquid drops on ceramics or glass and then raised by 28% (the median by which the solid metals' calculated surface energies exceed their liquids' measured surface tensions), and were 0.76 J/m² too high on average, most of all on nitrides, SiC and diamond, and their differences were worse than predicting none (1.04 against 0.54 J/m²). The dipole is unchecked. Where two metals' barriers were calculated to differ by 0.65 eV or more, the measured difference was typically a third of that, so a ranking of metals is the calculation's, and may not hold in real contacts. The 25 electron barriers that were calculated at 0.6 eV or less, with 1.5 eV or more for holes, were 0.5 eV too low on average. About a fifth of the library was added after this comparison: most of its magnets, ordered alloys and semimetals, every crystal of over 24 atoms, and those with Pr, Nd or a noble gas. Eleven electron barriers with those metals, seven of them Cr's, were then 0.77 eV off, or 0.43 without Cr on BN, which was 2.2 eV too low. Three more were stopped unfinished.", "properties": {"electron barrier": {"bar": "missed, with an error in a change of substrate of 0.63 eV, against a bar of 0.40 and 1.31 for predicting no change", "least_change_taken_as_resolved": "0.65 eV"}, "hole barrier": {"bar": "missed, with an error in a change of substrate of 0.80 eV, against a bar of 0.40 and 1.71 for predicting no change", "least_change_taken_as_resolved": "0.8 eV"}}, "failed": {"a barrier's change between two metals on one substrate": "an error of 0.44 eV, against a bar of 0.40 and 0.38 for predicting no change", "work of separation": "an error in a change of 1.04 J/m², against a bar of 0.45 and 0.54 for predicting no change"}}, "known_limit": "Against measurements of liquid metals on crystals with a gap, this method's works of separation did worse than predicting no change. They are those of ideal, clean faces, and can be many times the measured ones, above all on diamond, SiC and nitrides. Our DFT code often warns that a k-mesh, which is shifted off Γ, lacks the crystal's symmetry. For 107 bulk crystals with that warning, the HSE06 gaps were within 0.1 eV of VASP's. Its effect on the slabs is untested.", "warnings": ["Nothing tests how far the two crystals would react in time, or whether this interface could be grown. Other faces, endings or oxygen contents can give very different values."], "substrate": {"formula": "BaWO4", "space_group": "I4_1/a", "lattice_lengths_A": [5.609, 5.609, 12.56], "face": "(001)", "cells_in_the_ending": 1, "outer_planes_before_relaxing": "O₂, BaW at 1.0 Å, O₂ at 2.0 Å", "on_the_relaxed_bare_face": "each element's outermost atom lies at a depth of 0.0 Å for O, 0.9 Å for Ba and 1.0 Å for W", "hse06_gap_eV": 6.22, "r2scan_rvv10_gap_without_spin_orbit_coupling_eV": 5.19, "spin_orbit_coupling_included": true, "bare_ionisation_energy_eV": 8.03, "bare_electron_affinity_eV": 1.81}, "film": {"formula": "Pt", "space_group": "Fm-3m", "lattice_lengths_A": [3.935, 3.935, 3.935], "face": "(100)", "cells_in_the_ending": 1, "outer_planes_before_relaxing": "Pt, Pt at 2.0 Å", "note": "The lattice lengths are the unstrained crystal's, and the bare levels the strained film's.", "bare_work_function_eV": 5.82}, "fit": "4 cells of Pt(100) on 1 of BaWO₄(001), with [01-1] along [100], in 31.5 Å² and 60 atoms; the film is strained by +0.8% and +0.8% in the plane and −1.2% along its normal", "values": {"electron_barrier_eV": 2.37, "hole_barrier_eV": 3.85, "work_of_separation_J_per_m2": 0.83, "shortest_distance_across_A": 2.16, "interface_dipole_eV": 1.64}, "standard_errors": {}, "definitions": {"electron_barrier_eV": "The substrate's conduction edge less the Fermi level.", "hole_barrier_eV": "The Fermi level less the substrate's valence edge.", "work_of_separation_J_per_m2": "The energy to part the interface into two relaxed slabs, with the film still strained.", "shortest_distance_across_A": "The shortest distance between an atom of the substrate and one of the film.", "interface_dipole_eV": "How far joining raises the film's levels against the substrate's, from where a common vacuum level puts them."}, "search": ["the learned potential PET-MAD, with D3's dispersion, relaxed 32 placings, and has a work of separation of 0.81 J/m² for this one", "BaWO₄ ends, before relaxing and in one cell of its face, in O₂, BaW at 1.0 Å, O₂ at 2.0 Å"], "other_endings": [], "bonding": "shortest distance across 2.16 Å (Pt–O, the film's atom first); contacts within 1.17 times their covalent radii and 0.7 Å of both atoms' shortest: Pt–O 6.4 per nm² at 2.16 Å, Pt–Ba 6.4 per nm² at 3.57–3.65 Å", "structure": {"cell_A": [[5.609, 0.0, 0.0], [0.0, 5.609, 0.0], [0.0, 0.0, 43.2]], "symbols": "O O Ba W O O O O Ba W O O O O Ba W O O O O Ba W O O O O Ba W O O O O Ba W O O Pt Pt Pt Pt Pt Pt Pt Pt Pt Pt Pt Pt Pt Pt Pt Pt Pt Pt Pt Pt Pt Pt Pt Pt", "substrate_atoms": 36, "positions_from_the_learned_potential_A": [[1.21, 3.6, 6.99], [4.38, 2.01, 6.99], [2.81, 5.61, 7.91], [5.61, 2.8, 7.99], [4.8, 4.11, 8.94], [0.81, 1.49, 8.93], [3.53, 1.51, 10.06], [2.08, 4.1, 10.06], [0.0, 0.0, 11.05], [2.81, 2.8, 11.05], [1.51, 2.09, 12.05], [4.1, 3.52, 12.05], [4.1, 0.72, 13.19], [1.51, 4.89, 13.19], [0.0, 2.8, 14.19], [2.8, 0.0, 14.19], [2.09, 1.3, 15.19], [3.52, 4.31, 15.19], [0.72, 4.31, 16.33], [4.89, 1.3, 16.33], [2.8, 2.8, 17.33], [0.0, 0.0, 17.33], [4.31, 4.89, 18.33], [1.3, 0.72, 18.33], [1.3, 3.52, 19.47], [4.31, 2.09, 19.47], [2.81, 0.0, 20.42], [0.0, 2.8, 20.46], [4.88, 4.08, 21.47], [0.74, 1.53, 21.47], [3.58, 1.51, 22.56], [2.04, 4.1, 22.57], [0.01, 5.61, 23.63], [2.81, 2.8, 23.52], [1.53, 2.02, 24.5], [4.09, 3.56, 24.51], [0.09, 2.76, 36.21], [4.3, 4.16, 34.32], [0.09, 2.75, 32.39], [4.29, 4.17, 30.45], [0.11, 2.75, 28.52], [4.39, 4.22, 26.54], [2.89, 2.76, 36.21], [1.49, 4.16, 34.32], [2.89, 2.75, 32.39], [1.49, 4.15, 30.45], [2.91, 2.76, 28.53], [1.55, 4.16, 26.64], [0.09, 5.56, 36.21], [4.3, 1.35, 34.32], [0.09, 5.56, 32.39], [4.29, 1.36, 30.45], [0.08, 5.54, 28.5], [4.33, 1.36, 26.64], [2.89, 5.56, 36.21], [1.49, 1.35, 34.32], [2.89, 5.56, 32.39], [1.48, 1.34, 30.46], [2.88, 5.58, 28.51], [1.55, 1.29, 26.55]], "relaxed_positions_A": [[1.21, 3.6, 6.99], [4.38, 2.01, 6.99], [2.81, 5.61, 7.91], [5.61, 2.8, 7.99], [4.8, 4.11, 8.94], [0.81, 1.49, 8.93], [3.53, 1.51, 10.06], [2.08, 4.1, 10.06], [0.0, 0.0, 11.05], [2.81, 2.8, 11.05], [1.51, 2.09, 12.05], [4.1, 3.52, 12.05], [4.1, 0.72, 13.19], [1.51, 4.89, 13.19], [0.0, 2.8, 14.19], [2.8, 0.0, 14.19], [2.09, 1.3, 15.19], [3.52, 4.31, 15.19], [0.72, 4.31, 16.33], [4.89, 1.3, 16.33], [2.8, 2.8, 17.33], [0.0, 0.0, 17.33], [4.31, 4.89, 18.33], [1.3, 0.72, 18.33], [1.3, 3.52, 19.47], [4.31, 2.09, 19.47], [2.81, -0.0, 20.46], [0.0, 2.8, 20.47], [4.89, 4.1, 21.47], [0.74, 1.52, 21.47], [3.59, 1.54, 22.55], [2.06, 4.09, 22.59], [0.01, 5.62, 23.65], [2.84, 2.8, 23.55], [1.55, 1.99, 24.5], [4.16, 3.57, 24.48], [0.08, 2.76, 36.24], [4.29, 4.16, 34.35], [0.08, 2.76, 32.41], [4.29, 4.17, 30.49], [0.08, 2.76, 28.54], [4.28, 4.21, 26.55], [2.89, 2.76, 36.24], [1.48, 4.16, 34.35], [2.88, 2.76, 32.41], [1.48, 4.16, 30.47], [2.88, 2.76, 28.56], [1.48, 4.18, 26.67], [0.08, 5.57, 36.24], [4.29, 1.36, 34.35], [0.08, 5.57, 32.41], [4.29, 1.36, 30.47], [0.08, 5.56, 28.55], [4.29, 1.34, 26.68], [2.89, 5.57, 36.24], [1.48, 1.36, 34.35], [2.88, 5.57, 32.41], [1.48, 1.36, 30.49], [2.88, 5.57, 28.55], [1.49, 1.31, 26.55]], "largest_force_eV_per_A": 0.074}, "run_times": ["structure search with the learned potential PET-MAD and D3 (60 atoms): 127 s on 16 vCPUs (AMD EPYC).", "r²SCAN+rVV10 potentials and edges of a bulk crystal in our DFT code (12 atoms): 6 s on 16 vCPUs (AMD EPYC).", "HSE06 band edges of a bulk crystal in our DFT code (12 atoms): 25 s on 16 vCPUs (Intel Xeon).", "r²SCAN+rVV10 relaxation of a slab in our DFT code, 3 runs (24 to 60 atoms): 42 to 469 s each on 16 vCPUs (AMD EPYC, Intel Xeon).", "r²SCAN+rVV10 single point of a slab in our DFT code, 3 runs (24 to 60 atoms): 34 to 134 s each on 16 vCPUs (Intel Xeon)."]}